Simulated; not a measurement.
{"formula": "Ba2SnSe2S2", "space_group": "P2_1/m", "property": "phonon spectrum", "method": {"name": "harmonic phonons by finite displacements in r²SCAN+rVV10", "program": "The DFT code for the forces and phonopy 4.13 for the interpolation, with our own scripts for the force constants and sums", "known_error": "In our tests of r²SCAN on insulators without moments, the highest optical frequency at Γ, without any longitudinal shift, was typically 1.3% from the measured one (91 crystals) and the entropy at 298 K 1.2% (62), with nine in ten within about 6 and 4%, but one soft polar mode was 30% too low."}, "notes": ["The force constants are from frozen waves at 8 distinct wavevectors, on a superlattice that is at least 13 Å across.", "The LO–TO splitting is from Born charges and ε∞ found by perturbation theory with r²SCAN.", "The optical frequencies at Γ are without the shift of the longitudinal modes.", "The sums over the modes are given whether or not the crystal survives to each temperature, and leave out anharmonicity and thermal expansion.", "An instability between the calculated wavevectors could be missed, as could a weak one to a uniform strain.", "The Debye temperature is that of a Debye spectrum with the same mean frequency, and can lie far from the usual one, which rests on the sound waves.", "The dispersion's lines are in the reciprocal axes of the conventional cell, and run from Γ up to the wave that doubles the primitive cell. A point with * is interpolated, which is least sure for the lowest branches, and can make a real mode imaginary. At ζ = 0 the longitudinal modes have their shift for that direction.", "Wavevectors q are in the reciprocal axes of the conventional cell.", "The values leave out spin–orbit coupling.", "The remaining notes are on the crystal's structure and ground state.", "The gap in r²SCAN+rVV10 is typically 20 to 30% too narrow, by our tests."], "values": {"has_imaginary_modes": false, "highest_frequency_cm-1": 377, "optical_frequencies_at_gamma_cm-1": [34, 50, 52, 54, 56, 59, 61, 62, 68, 69, 73, 78, 81, 86, 94, 95, 95, 98, 98, 106, 108, 113, 120, 151, 156, 159, 171, 182, 204, 211, 224, 231, 231, 255, 256, 344, 345, 368, 370], "highest_longitudinal_frequency_at_gamma_cm-1": 377, "frequencies_at_zone_boundary_cm-1": {"q = (1/2, 0, 1/2)": [22, 32, 34, 37, 40, 51, 51, 54, 59, 64, 67, 69, 70, 72, 77, 82, 88, 94, 96, 97, 98, 104, 105, 109, 111, 119, 154, 155, 163, 166, 195, 197, 216, 216, 233, 237, 256, 269, 344, 345, 371, 371], "q = (1/2, 0, 0)": [22, 35, 47, 48, 51, 51, 56, 57, 59, 62, 63, 64, 69, 69, 76, 80, 89, 89, 91, 92, 96, 98, 107, 108, 122, 126, 153, 156, 160, 171, 183, 205, 209, 219, 238, 252, 255, 257, 344, 345, 370, 375], "q = (0, 0, 1/2)": [30, 37, 39, 40, 44, 50, 56, 59, 61, 64, 66, 68, 70, 72, 74, 82, 87, 92, 94, 95, 98, 103, 103, 108, 110, 114, 155, 156, 163, 167, 201, 203, 217, 217, 233, 234, 260, 276, 344, 345, 369, 369], "q = (0, 1/2, 0)": [35, 35, 42, 42, 49, 49, 55, 55, 65, 65, 67, 67, 75, 75, 82, 82, 91, 91, 97, 97, 100, 100, 107, 107, 119, 119, 167, 167, 182, 182, 191, 191, 206, 206, 227, 227, 256, 256, 358, 358, 370, 370], "q = (1/2, 1/2, 0)": [41, 41, 48, 48, 50, 50, 56, 56, 64, 64, 66, 66, 75, 75, 77, 77, 86, 86, 97, 97, 98, 98, 116, 116, 118, 118, 168, 168, 179, 179, 191, 191, 204, 204, 232, 232, 256, 256, 360, 360, 366, 366], "q = (1/2, 1/2, 1/2)": [41, 41, 48, 48, 51, 51, 56, 56, 60, 60, 66, 66, 70, 70, 83, 83, 88, 88, 100, 100, 103, 103, 112, 112, 113, 113, 171, 171, 180, 180, 188, 188, 204, 204, 228, 228, 260, 260, 359, 359, 366, 366], "q = (0, 1/2, 1/2)": [42, 42, 43, 43, 49, 49, 57, 57, 65, 65, 68, 68, 72, 72, 84, 84, 90, 90, 94, 94, 104, 104, 106, 106, 112, 112, 172, 172, 181, 181, 191, 191, 204, 204, 227, 227, 260, 260, 358, 358, 367, 367]}, "dispersion_cm-1": {"(ζ, 0, 0)": {"ζ = 0": [0, 0, 0, 34, 50, 51, 54, 56, 59, 61, 62, 69, 69, 73, 78, 81, 86, 94, 95, 95, 98, 106, 107, 113, 118, 126, 151, 156, 159, 171, 182, 204, 211, 225, 231, 254, 255, 256, 344, 345, 368, 377], "ζ = 1/4*": [15, 31, 34, 36, 49, 53, 54, 55, 57, 64, 64, 65, 70, 70, 77, 80, 87, 89, 95, 96, 98, 98, 108, 111, 119, 127, 152, 156, 159, 171, 182, 204, 210, 222, 235, 253, 255, 257, 344, 345, 369, 376], "ζ = 1/2": [22, 35, 47, 48, 51, 51, 56, 57, 59, 62, 63, 64, 69, 69, 76, 80, 89, 89, 91, 92, 96, 98, 107, 108, 122, 126, 153, 156, 160, 171, 183, 205, 209, 219, 238, 252, 255, 257, 344, 345, 370, 375]}, "(0, ζ, 0)": {"ζ = 0": [0, 0, 0, 50, 51, 52, 56, 57, 61, 62, 66, 68, 69, 73, 78, 81, 86, 94, 95, 95, 98, 98, 106, 108, 113, 120, 154, 156, 171, 180, 182, 204, 211, 224, 231, 231, 255, 256, 345, 361, 368, 370], "ζ = 1/4*": [17, 23, 35, 48, 51, 51, 53, 59, 61, 66, 67, 67, 71, 75, 79, 79, 88, 94, 94, 97, 98, 102, 107, 108, 113, 120, 158, 164, 173, 182, 184, 200, 208, 218, 228, 229, 255, 256, 350, 361, 368, 370], "ζ = 1/2": [35, 35, 42, 42, 49, 49, 55, 55, 65, 65, 67, 67, 75, 75, 82, 82, 91, 91, 97, 97, 100, 100, 107, 107, 119, 119, 167, 167, 182, 182, 191, 191, 206, 206, 227, 227, 256, 256, 358, 358, 370, 370]}, "(0, 0, ζ)": {"ζ = 0": [0, 0, 0, 34, 50, 51, 54, 56, 59, 61, 62, 68, 69, 73, 79, 81, 86, 94, 95, 97, 98, 102, 106, 110, 113, 125, 151, 156, 159, 171, 200, 204, 211, 225, 231, 232, 256, 279, 344, 345, 368, 371], "ζ = 1/4*": [18, 21, 35, 36, 50, 52, 53, 56, 59, 60, 64, 68, 70, 72, 78, 82, 85, 93, 94, 97, 98, 102, 106, 109, 113, 118, 153, 156, 160, 169, 200, 203, 213, 222, 232, 233, 258, 278, 344, 345, 368, 370], "ζ = 1/2": [30, 37, 39, 40, 44, 50, 56, 59, 61, 64, 66, 68, 70, 72, 74, 82, 87, 92, 94, 95, 98, 103, 103, 108, 110, 114, 155, 156, 163, 167, 201, 203, 217, 217, 233, 234, 260, 276, 344, 345, 369, 369]}}, "density_of_states": {"bin_width_cm-1": 20, "percent_of_modes": [0, 5, 16, 15, 13, 12, 1, 2, 7, 4, 5, 5, 4, 1, 0, 0, 0, 5, 5]}, "mean_frequency_cm-1": 139, "mean_frequency_by_element_cm-1": {"Ba": 79, "Sn": 154, "Se": 110, "S": 221}, "debye_temperature_of_the_mean_frequency_K": 267, "widest_gap_cm-1": 64, "branch_groups": [{"branches": 26, "range_cm-1": [0, 127], "kinetic_energy_percent": {"Ba": 45, "Se": 35, "Sn": 15}}, {"branches": 12, "range_cm-1": [151, 280], "kinetic_energy_percent": {"S": 61, "Se": 24, "Sn": 12}}, {"branches": 4, "range_cm-1": [344, 377], "kinetic_energy_percent": {"S": 82, "Sn": 18}}], "zero_point_energy_meV_per_atom": 25.9, "vibrational_free_energy_meV_per_atom": {"50 K": 24, "100 K": 18, "200 K": -9, "298 K": -46, "600 K": -205, "1000 K": -474}, "vibrational_entropy_J_per_K_mol_atoms": {"50 K": 7.7, "100 K": 17.9, "200 K": 32.0, "298 K": 41.2, "600 K": 58.2, "1000 K": 70.8}, "isochoric_heat_capacity_J_per_K_mol_atoms": {"50 K": 11.4, "100 K": 17.9, "200 K": 22.4, "298 K": 23.7, "600 K": 24.6, "1000 K": 24.8}, "isochoric_specific_heat_at_298_K_J_per_g_K": 0.269, "mean_on_site_force_constant_N_per_m": {"Ba": 59, "Sn": 242, "Se": 82, "S": 109}, "rms_displacement_along_one_axis_at_298_K_Å": {"Ba": 0.122, "Sn": 0.108, "Se": 0.148, "S": 0.119}, "rms_displacement_along_one_axis_at_0_K_Å": {"Ba": 0.043, "Sn": 0.039, "Se": 0.053, "S": 0.056}, "rms_displacement_by_axis_at_298_K_Å": {"Ba": {"a": 0.121, "b": 0.137, "c": 0.104}, "Sn": {"a": 0.103, "b": 0.11, "c": 0.107}, "Se": {"a": 0.134, "b": 0.187, "c": 0.111}, "S": {"a": 0.123, "b": 0.106, "c": 0.126}}}, "structure": {"cell": {"a": 7.283, "b": 6.977, "c": 8.894, "beta": 108.18}, "sites": [["Ba", "2e", 0.2187, 0.25, 0.0555], ["Ba", "2e", 0.2428, 0.25, 0.5591], ["Sn", "2e", 0.7717, 0.25, 0.197], ["Se", "2e", 0.587, 0.25, 0.3917], ["Se", "2e", 0.5947, 0.25, 0.906], ["S", "4f", 0.0025, 0.0096, 0.7434]], "relaxed_in": "r²SCAN+rVV10", "starting_structure": "a guess, made by putting other elements into another crystal's structure, and relaxing or resizing it with learned potentials"}, "ground_state": {"method": "r²SCAN+rVV10", "program": "dft", "energy_above_hull_meV_per_atom": 0, "magnetic_order": "none"}, "notes_on_the_results": {"notes": ["The zone's boundary is listed only where a wave doubles the cell. The softest mode there has 40% of its kinetic energy on Ba, 29% on Se and 22% on Sn."]}, "run_times": {"this_property": ["r²SCAN+rVV10 single point, 110 runs: from 13 s (14 atoms, 96 k-points) to 52 s (28 atoms, 48 k-points) on 16 vCPUs (AMD EPYC), summing to 67 min.", "r²SCAN DFPT permittivity and Born charges with their ground state (14 atoms, 36 k-points, further k-points of its own for the field's response): 81 s on 16 vCPUs (AMD EPYC).", "phonopy, phonon spectrum and thermal properties from given force constants (14 atoms): 3 s on 4 vCPUs (AMD EPYC).", "phonopy, phonon density of states from given force constants (14 atoms): 2 s on 4 vCPUs (AMD EPYC).", "phonopy, phonon dispersion from given force constants (14 atoms): 2 s on 4 vCPUs (AMD EPYC).", "Together these used 18 vCPU-hours."]}}